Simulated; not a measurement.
{"material": "I4/mmm Ca₄Bi₂O(001) on Pn-3m SiC₂N₄(100)", "family": "junctions of semiconductors and insulators", "design": {"substrate": "SiC2N4", "film": "Ca4Bi2O", "fit": 1}, "method": "One abrupt interface between two stoichiometric slabs in vacuum, at 0 K, with the film strained to the substrate. Indices are on the axes of each space group's standard setting. Each crystal was relaxed beforehand in r²SCAN+rVV10 in VASP. The learned potential PET-MAD ranked its faces and endings, and with D3 chose the arrangement, and but for magnetic metals and some other magnets set the film's thinning and inner displacements and each slab's far face, which DFT holds as they are. r²SCAN+rVV10 in our DFT code (PAW, 480 eV, dipole correction) relaxed up to 6 Å on each side of the interface, and the same atoms of each slab alone, for up to three pairs of endings. The values are those of the pair with the highest work of separation less the cost of its two cuts, which is the potential's less what the bare slabs gain in DFT. Band edges are those of the unstrained bulk crystals in HSE06, plus any spin–orbit shift from r²SCAN in VASP, lined up by the atoms' potentials in each slab's middle, and followed to the interface along any field there.", "check_against_measurements": {"summary": "The valence offsets were compared with published measurements on 103 pairs, whatever face was measured, and the conduction offsets on 40, many of them derived from measured gaps. They were 0.91 and 0.93 eV off (root mean square). Half of the valence offsets were within 0.38 eV, but 19 missed by over 1 eV, and the worst by 3.9 eV. Sorted afterwards, those with a face that is said to be made neutral by a partly filled plane, or with a warning of a field, did no better than predicting no change, and those with a gap of over 6 eV were about 1.2 eV off. The work and the dipole are unchecked. About a fifth of the library was added after this comparison: most of its magnets, ordered alloys and semimetals, every crystal of over 24 atoms, and those with Pr, Nd or a noble gas.", "properties": {"valence offset": {"bar": "missed, with a mean error in a change of 0.92 eV, against a bar of 0.35 and 1.76 for predicting no change", "least_change_taken_as_resolved": "0.95 eV"}, "conduction offset": {"bar": "missed, with a mean error in a change of 0.70 eV, against a bar of 0.35 and 1.42 for predicting no change", "least_change_taken_as_resolved": "0.95 eV"}}}, "known_limit": "Our DFT code often warns that a k-mesh, which is shifted off Γ, lacks the crystal's symmetry. For 107 bulk crystals with that warning, the HSE06 gaps were within 0.1 eV of VASP's. Its effect on the slabs is untested.", "warnings": ["Nothing tests how far the two crystals would react in time, or whether this interface could be grown. Other faces, endings or oxygen contents can give very different values."], "caution": "Some of these results are doubtful; see the notes after them.", "substrate": {"formula": "SiC2N4", "space_group": "Pn-3m", "lattice_lengths_A": [6.639, 6.639, 6.639], "face": "(100)", "cells_in_the_ending": 1, "outer_planes_before_relaxing": "N, C at 0.7 Å, N at 1.4 Å, Si at 2.4 Å (the cut goes through a plane of N₂, and leaves it partly filled, with N)", "on_the_relaxed_bare_face": "each element's outermost atom lies at a depth of 0.0 Å for N, 0.3 Å for C and 1.6 Å for Si", "hse06_gap_eV": 5.56, "r2scan_rvv10_gap_without_spin_orbit_coupling_eV": 4.79, "spin_orbit_coupling_included": false, "bare_ionisation_energy_eV": 9.37, "bare_electron_affinity_eV": 3.8}, "film": {"formula": "Ca4Bi2O", "space_group": "I4/mmm", "lattice_lengths_A": [4.722, 4.722, 16.466], "face": "(001)", "cells_in_the_ending": 1, "outer_planes_before_relaxing": "Ca, Bi at 0.4 Å, Ca₂O at 2.7 Å", "on_the_relaxed_bare_face": "each element's outermost atom lies at a depth of 0.0 Å for Ca, 0.2 Å for Bi and 2.5 Å for O", "note": "The lattice lengths are the unstrained crystal's, and the bare levels the strained film's.", "hse06_gap_eV": 0.92, "r2scan_rvv10_gap_without_spin_orbit_coupling_eV": 1.15, "spin_orbit_coupling_included": true, "bare_ionisation_energy_eV": 3.49, "bare_electron_affinity_eV": 2.56}, "fit": "2 cells of Ca₄Bi₂O(001) on 1 of SiC₂N₄(100), with [110] along [010], in 44.1 Å² and 84 atoms; the film is strained by −0.6% and −0.6% in the plane and +0.5% along its normal", "values": {"valence_offset_eV": 3.74, "conduction_offset_eV": -0.9, "work_of_separation_J_per_m2": 1.07, "shortest_distance_across_A": 2.38, "interface_dipole_eV": -2.14, "alignment": "straddling (type I), with the lower conduction edge in Ca₄Bi₂O and the higher valence edge in Ca₄Bi₂O"}, "standard_errors": {}, "definitions": {"valence_offset_eV": "The film's valence edge less the substrate's.", "conduction_offset_eV": "The film's conduction edge less the substrate's.", "work_of_separation_J_per_m2": "The energy to part the interface into two relaxed slabs, with the film still strained.", "shortest_distance_across_A": "The shortest distance between an atom of the substrate and one of the film.", "interface_dipole_eV": "How far joining raises the film's levels against the substrate's, from where a common vacuum level puts them."}, "search": ["the learned potential PET-MAD, with D3's dispersion, relaxed 32 placings, and has a work of separation of 0.85 J/m² for this one", "SiC₂N₄ ends, before relaxing and in one cell of its face, in N, C at 0.7 Å, N at 1.4 Å, Si at 2.4 Å (the cut goes through a plane of N₂, and leaves it partly filled, with N)", "Ca₄Bi₂O ends, before relaxing and in one cell of its face, in Ca, Bi at 0.4 Å, Ca₂O at 2.7 Å"], "other_endings": [], "bonding": "shortest distance across 2.38 Å (Ca–N, the film's atom first); contacts within 1.17 times their covalent radii and 0.7 Å of both atoms' shortest: Ca–N 9.1 per nm² at 2.38–2.77 Å, Ca–C 2.3 per nm² at 2.52 Å, Bi–Si 2.3 per nm² at 2.67 Å", "structure": {"cell_A": [[6.639, 0.0, 0.0], [0.0, 6.639, 0.0], [0.0, 0.0, 56.0]], "symbols": "N C N Si N N C C N N Si N N C C N N Si N N C C N N Si N N C C N N Si N N C C N N Si N C N Ca Bi Ca Ca O Bi Ca Ca Bi Ca Ca O Bi Ca Ca Bi Ca Ca O Bi Ca Ca Bi Ca Ca O Bi Ca Ca Bi Ca Ca O Bi Ca Ca Bi Ca Ca O Bi Ca", "substrate_atoms": 42, "positions_from_the_learned_potential_A": [[6.25, 0.35, 6.55], [5.96, 1.15, 7.36], [5.72, 2.09, 8.23], [4.47, 2.38, 9.18], [3.15, 1.41, 9.41], [4.36, 3.82, 10.04], [2.1, 1.26, 10.0], [5.11, 4.78, 10.18], [1.06, 1.09, 10.56], [5.75, 5.76, 10.37], [0.05, 0.04, 11.44], [5.67, 0.97, 12.37], [0.97, 5.67, 12.37], [4.98, 1.66, 13.06], [1.66, 4.98, 13.06], [4.29, 2.35, 13.75], [2.35, 4.29, 13.75], [3.32, 3.32, 14.72], [2.35, 2.35, 15.69], [4.29, 4.29, 15.69], [1.66, 1.66, 16.38], [4.98, 4.98, 16.38], [0.97, 0.97, 17.07], [5.67, 5.67, 17.07], [0.0, 0.0, 18.04], [5.67, 0.97, 19.01], [0.97, 5.67, 19.01], [4.98, 1.66, 19.7], [1.66, 4.98, 19.7], [4.29, 2.35, 20.39], [2.35, 4.29, 20.39], [3.36, 3.36, 21.3], [2.38, 2.43, 22.38], [4.38, 4.34, 22.27], [1.6, 1.59, 22.67], [5.31, 4.63, 22.93], [0.74, 0.73, 22.93], [6.26, 4.88, 23.69], [0.77, 6.03, 23.9], [1.92, 5.84, 25.06], [2.71, 4.82, 25.13], [3.52, 3.97, 25.25], [1.27, 6.49, 49.45], [1.27, 3.17, 49.31], [6.25, 4.83, 46.92], [2.93, 4.84, 46.92], [1.27, 6.49, 46.98], [1.27, 3.18, 44.59], [1.27, 6.5, 44.21], [1.27, 3.17, 41.35], [1.28, 6.5, 40.97], [2.93, 4.84, 38.64], [6.25, 4.84, 38.64], [1.27, 3.18, 38.64], [1.27, 6.5, 36.32], [1.27, 3.18, 35.94], [1.27, 6.49, 33.07], [1.28, 3.18, 32.7], [6.25, 4.82, 30.38], [2.95, 4.82, 30.39], [1.29, 6.49, 30.55], [1.22, 3.14, 28.05], [1.35, 6.47, 27.53], [4.59, 3.17, 49.45], [4.59, 6.49, 49.31], [2.93, 1.51, 46.92], [6.25, 1.52, 46.92], [4.59, 3.18, 46.98], [4.59, 6.5, 44.59], [4.59, 3.18, 44.21], [4.59, 6.49, 41.35], [4.59, 3.18, 40.97], [6.25, 1.52, 38.64], [2.93, 1.52, 38.64], [4.59, 6.5, 38.64], [4.59, 3.18, 36.32], [4.59, 6.5, 35.94], [4.59, 3.17, 33.07], [4.59, 6.5, 32.7], [2.95, 1.52, 30.38], [6.25, 1.52, 30.39], [4.59, 3.18, 30.67], [4.66, 6.52, 27.96], [4.52, 3.2, 27.25]], "relaxed_positions_A": [[6.25, 0.35, 6.55], [5.96, 1.15, 7.36], [5.72, 2.09, 8.23], [4.47, 2.38, 9.18], [3.15, 1.41, 9.41], [4.36, 3.82, 10.04], [2.1, 1.26, 10.0], [5.11, 4.78, 10.18], [1.06, 1.09, 10.56], [5.75, 5.76, 10.37], [0.05, 0.04, 11.44], [5.67, 0.97, 12.37], [0.97, 5.67, 12.37], [4.98, 1.66, 13.06], [1.66, 4.98, 13.06], [4.29, 2.35, 13.75], [2.35, 4.29, 13.75], [3.32, 3.32, 14.72], [2.35, 2.35, 15.69], [4.29, 4.29, 15.69], [1.66, 1.66, 16.38], [4.98, 4.98, 16.38], [0.97, 0.97, 17.07], [5.67, 5.67, 17.07], [0.0, 0.0, 18.04], [5.67, 0.97, 19.01], [0.97, 5.67, 19.01], [4.98, 1.66, 19.7], [1.66, 4.98, 19.7], [4.29, 2.35, 20.39], [2.35, 4.29, 20.39], [3.59, 3.6, 21.28], [2.8, 2.93, 22.66], [4.83, 4.7, 21.62], [1.76, 2.49, 23.08], [5.6, 5.42, 22.22], [0.71, 2.05, 23.57], [6.42, 6.15, 22.72], [0.64, 6.95, 23.99], [2.26, 6.48, 23.94], [3.23, 5.71, 24.06], [4.2, 5.09, 24.37], [3.02, 6.58, 48.01], [3.01, 3.26, 47.86], [7.99, 4.92, 45.47], [4.67, 4.92, 45.47], [3.01, 6.58, 45.54], [3.01, 3.26, 43.14], [3.01, 6.58, 42.77], [3.01, 3.26, 39.9], [3.02, 6.58, 39.53], [4.68, 4.92, 37.2], [7.99, 4.92, 37.2], [3.01, 3.26, 37.2], [3.01, 6.58, 34.87], [3.01, 3.26, 34.49], [3.01, 6.58, 31.63], [3.02, 3.26, 31.25], [7.98, 4.87, 28.93], [4.67, 4.86, 28.98], [3.05, 6.56, 28.88], [2.92, 3.2, 26.7], [3.08, 6.55, 26.43], [6.34, 3.26, 48.01], [6.33, 6.58, 47.86], [4.67, 1.6, 45.47], [7.99, 1.6, 45.47], [6.33, 3.26, 45.54], [6.33, 6.58, 43.14], [6.33, 3.26, 42.77], [6.33, 6.58, 39.9], [6.34, 3.26, 39.53], [7.99, 1.6, 37.2], [4.67, 1.6, 37.2], [6.33, 6.58, 37.2], [6.33, 3.26, 34.87], [6.33, 6.58, 34.49], [6.33, 3.26, 31.63], [6.34, 6.58, 31.25], [4.68, 1.67, 28.96], [7.98, 1.64, 28.96], [6.33, 3.27, 29.27], [6.37, 6.71, 26.49], [5.76, 3.53, 25.28]], "largest_force_eV_per_A": 0.038}, "notes_on_the_results": {"warnings": ["Alone, the slab of SiC₂N₄ has states deep in its gap, as a face that isn't fully reconstructed does. Its bare levels, the dipole and the work may therefore be far from a real surface's, and so may the line-up where the crystals hardly bond.", "The joined cell has rearranged, moving an atom of N in SiC₂N₄ by 3.3 Å, and another search could end elsewhere.", "The crystals have begun to react or mix, and the values include that. These atoms have lost at least half of their shortest bonds to their own crystal, and are bonded to the other: 1 Ca of Ca₄Bi₂O (from O to N).", "Alone, the slab of SiC₂N₄ has rearranged, moving an atom of N by 2.5 Å. Its bare levels are that slab's, and the work is measured against it.", "In the joined cell, through much of the slab of SiC₂N₄, some distances between neighbours have changed by about 1.0 Å beyond any strain, so it may no longer have the structure that is named."]}, "run_times": ["structure search with the learned potential PET-MAD and D3 (84 atoms): 254 s on 16 vCPUs (AMD EPYC).", "r²SCAN+rVV10 potentials and edges of a bulk crystal in our DFT code, 2 runs (7 to 14 atoms): 5 to 9 s each on 16 vCPUs (AMD EPYC, Intel Xeon).", "HSE06 band edges of a bulk crystal in our DFT code, 2 runs (7 to 14 atoms): 7 s each on 16 vCPUs (AMD EPYC).", "r²SCAN+rVV10 relaxation of a slab in our DFT code, 3 runs (42 to 84 atoms): 67 to 1,920 s each on 16 vCPUs (Intel Xeon).", "r²SCAN+rVV10 relaxation of a slab in our DFT code, 2 runs (84 atoms): 955 to 1,910 s each on 16 vCPUs (Intel Xeon).", "r²SCAN+rVV10 single point of a slab in our DFT code (84 atoms): 404 s on 16 vCPUs (Intel Xeon).", "r²SCAN+rVV10 single point of a slab in our DFT code, 2 runs (42 atoms): 22 to 62 s each on 16 vCPUs (Intel Xeon)."]}